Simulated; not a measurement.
{"material": "Pnma Sb₂S₃(101) on R-3m KLaS₂(10-11)", "family": "junctions of semiconductors and insulators", "design": {"substrate": "KLaS2", "film": "Sb2S3", "fit": 1}, "method": "One abrupt interface between two stoichiometric slabs in vacuum, at 0 K, with the film strained to the substrate. Each crystal was relaxed beforehand in r²SCAN+rVV10 in VASP. The learned potential PET-MAD ranked its faces and endings, and with D3 chose the arrangement, and but for a ferromagnet set the film's thinning and inner displacements and each slab's far face, which DFT holds as they are. r²SCAN+rVV10 in our DFT code (PAW, 480 eV, dipole correction) relaxed up to 6 Å on each side of the interface, and the same atoms of each slab alone, for up to three pairs of endings. The values are those of the pair with the highest work of separation less what its two cuts cost in the potential. Band edges are those of the unstrained bulk crystals in HSE06, plus any spin–orbit shift from r²SCAN in VASP, lined up by the atoms' potentials in each slab's middle, and followed to the interface along any field there.", "check_against_measurements": {"summary": "The valence offsets were compared with published measurements on 103 pairs, whatever face was measured, and the conduction offsets on 40, many of them derived from measured gaps. They were 0.91 and 0.93 eV off (root mean square). Half of the valence offsets were within 0.38 eV, but 19 missed by over 1 eV, and the worst by 3.9 eV. Sorted afterwards, those with a face that is said to be made neutral by a partly filled plane, or with a warning of a field, did no better than predicting no change, and those with a gap of over 6 eV were about 1.2 eV off. The work and the dipole are unchecked. About a fifth of the library was added after this comparison: most of its magnets, ordered alloys and semimetals, every crystal of over 24 atoms, and those with Pr, Nd or a noble gas.", "properties": {"valence offset": {"bar": "missed, with a mean error in a change of 0.92 eV, against a bar of 0.35 and 1.76 for predicting no change", "least_change_taken_as_resolved": "0.95 eV"}, "conduction offset": {"bar": "missed, with a mean error in a change of 0.70 eV, against a bar of 0.35 and 1.42 for predicting no change", "least_change_taken_as_resolved": "0.95 eV"}}}, "known_limit": "Our DFT code often warns that a k-mesh, which is shifted off Γ, lacks the crystal's symmetry. For 107 bulk crystals with that warning, the HSE06 gaps were within 0.1 eV of VASP's. Its effect on the slabs is untested.", "warnings": ["KLaS₂'s bare levels, and so the dipole, are those of its partly filled plane, and may be far from a real surface's.", "Nothing tests whether the two crystals would react, or whether this interface could be grown. Other faces, endings or oxygen contents can give very different values."], "caution": "Some of these results are doubtful; see the notes after them.", "substrate": {"formula": "KLaS2", "space_group": "R-3m", "lattice_lengths_A": [4.272, 4.272, 21.785], "face": "(10-11)", "cells_in_the_ending": 2, "outer_planes_before_relaxing": "K, S₂ at 0.9 Å, La₂ at 1.8 Å, S₂ at 2.8 Å", "hse06_gap_eV": 3.45, "spin_orbit_coupling_included": true, "bare_ionisation_energy_eV": 5.25, "bare_electron_affinity_eV": 1.8}, "film": {"formula": "Sb2S3", "space_group": "Pnma", "lattice_lengths_A": [11.443, 3.839, 11.22], "face": "(101)", "cells_in_the_ending": 1, "outer_planes_before_relaxing": "S, S at 1.3 Å, Sb at 1.7 Å, SbS at 2.1 Å", "hse06_gap_eV": 1.78, "spin_orbit_coupling_included": true, "bare_ionisation_energy_eV": 6.22, "bare_electron_affinity_eV": 4.44}, "fit": "2 cells of Sb₂S₃(101) on 4 of KLaS₂(10-11), with [010] along [01-1-1], in 125.9 Å² and 200 atoms; the film is strained by +4.3% and −2.0% in the plane and −0.1% along its normal", "values": {"valence_offset_eV": 0.82, "conduction_offset_eV": -0.84, "work_of_separation_J_per_m2": 0.49, "shortest_distance_across_A": 2.44, "interface_dipole_eV": 1.79, "alignment": "straddling (type I), with the lower conduction edge in Sb₂S₃ and the higher valence edge in Sb₂S₃"}, "standard_errors": {}, "definitions": {"valence_offset_eV": "The film's valence edge less the substrate's.", "conduction_offset_eV": "The film's conduction edge less the substrate's.", "work_of_separation_J_per_m2": "The energy to part the interface into two relaxed slabs, with the film still strained.", "shortest_distance_across_A": "The shortest distance between an atom of the substrate and one of the film.", "interface_dipole_eV": "How far joining raises the film's levels against the substrate's, from where a common vacuum level puts them."}, "search": ["the learned potential PET-MAD, with D3's dispersion, relaxed 32 placings, and has a work of separation of 0.42 J/m² for this one", "KLaS₂(10-11) is made neutral by a partly filled outer plane, and ends, before relaxing and in 2 cells of its face, in K, S₂ at 0.9 Å, La₂ at 1.8 Å, S₂ at 2.8 Å", "Sb₂S₃ ends, before relaxing and in one cell of its face, in S, S at 1.3 Å, Sb at 1.7 Å, SbS at 2.1 Å"], "other_endings": [], "bonding": "shortest distance across 2.44 Å (Sb–S, the film's atom first); contacts within 1.17 times their covalent radii and 0.7 Å of both atoms' shortest: Sb–S 1.6 per nm² at 2.44–2.56 Å, S–K 4.8 per nm² at 2.91–3.50 Å, S–La 2.4 per nm² at 2.99–3.22 Å, Sb–K 0.8 per nm² at 3.74 Å", "structure": {"cell_A": [[-2.136, 7.366, 0.0], [-14.952, -7.366, 0.0], [0.0, 0.0, 57.6]], "symbols": "K S S La La S S K K S S La La S S K K S S La La S S K K S S La La S S K K S S La La S S K K S S La La S S K K S S La La S S K K S S La La S S K K S S La La S S K K S S La La S S K S S Sb S Sb Sb S Sb S S S S Sb S Sb Sb S Sb S S S S Sb S Sb Sb S Sb S S S S Sb S Sb Sb S Sb S S S S Sb S Sb Sb S Sb S S S S Sb S Sb Sb S Sb S S S S Sb S Sb Sb S Sb S S S S Sb S Sb Sb S Sb S S S S Sb S Sb Sb S Sb S S S S Sb S Sb Sb S Sb S S S S Sb S Sb Sb S Sb S S S S Sb S Sb Sb S Sb S S", "substrate_atoms": 80, "positions_from_the_learned_potential_A": [[-4.31, 4.54, 7.25], [-2.2, 6.6, 8.06], [-4.22, -0.68, 8.01], [-6.43, 0.67, 9.01], [-2.12, 0.79, 9.07], [-4.31, 2.61, 9.84], [-8.51, 2.54, 9.91], [-2.1, 4.83, 10.71], [-6.44, 4.84, 10.69], [-6.39, -0.26, 11.65], [-2.15, -0.25, 11.66], [-4.28, 1.54, 12.56], [-8.54, 1.52, 12.57], [-2.14, 3.24, 13.52], [-6.41, 3.24, 13.52], [-6.41, -1.86, 14.39], [-4.27, 5.51, 14.39], [-4.27, 0.41, 15.25], [-8.54, 0.41, 15.25], [-2.14, 2.13, 16.21], [-6.41, 2.13, 16.21], [-8.54, 3.86, 17.17], [-4.27, 3.86, 17.17], [-4.27, -1.24, 18.04], [-2.14, 6.13, 18.04], [-2.14, 1.03, 18.9], [-6.41, 1.03, 18.9], [-8.54, 2.77, 19.91], [-4.28, 2.76, 19.88], [-6.39, 4.47, 20.75], [-2.1, 4.51, 20.79], [-2.13, -0.63, 21.64], [-6.42, -0.53, 21.6], [-8.59, 1.69, 22.51], [-4.2, 1.67, 22.49], [-6.46, 3.4, 23.51], [-2.17, 3.48, 23.47], [-4.29, 4.96, 24.21], [-6.33, -2.21, 23.99], [-3.52, 0.16, 25.08], [-10.72, -2.82, 7.25], [-8.6, -0.76, 8.06], [-12.77, -0.68, 8.01], [-14.98, 0.67, 9.01], [-10.66, 0.79, 9.07], [-10.71, -4.76, 9.84], [-14.92, -4.83, 9.91], [-8.51, -2.54, 10.71], [-12.85, -2.52, 10.69], [-14.94, -0.26, 11.65], [-10.69, -0.25, 11.66], [-12.82, 1.54, 12.56], [-14.94, -5.84, 12.57], [-8.54, -4.13, 13.52], [-12.82, -4.13, 13.52], [-14.95, -1.86, 14.39], [-10.68, -1.86, 14.39], [-12.82, 0.41, 15.25], [-14.95, -6.95, 15.25], [-10.68, 2.13, 16.21], [-12.82, -5.23, 16.21], [-14.95, -3.51, 17.17], [-10.68, -3.51, 17.17], [-12.82, -1.24, 18.04], [-8.54, -1.24, 18.04], [-10.68, 1.03, 18.9], [-14.95, 1.03, 18.9], [-14.96, -4.63, 19.88], [-10.65, -4.64, 19.9], [-12.83, -2.88, 20.82], [-8.59, -2.87, 20.75], [-10.62, -0.6, 21.78], [-14.98, -0.56, 21.76], [-14.99, -5.67, 22.56], [-12.82, 1.63, 22.6], [-12.8, -3.97, 23.41], [-8.47, -3.8, 23.51], [-10.8, -2.48, 24.42], [-14.93, -2.19, 24.52], [-12.31, -0.06, 25.45], [-3.32, 2.85, 50.35], [-6.58, 3.91, 49.08], [-4.18, 4.6, 48.78], [-10.14, 3.3, 48.61], [-11.14, 1.02, 48.29], [-6.82, 1.84, 47.4], [-11.86, -5.12, 47.31], [-15.4, -0.15, 46.84], [-4.65, 2.45, 46.42], [-0.48, 1.24, 46.07], [-10.89, 1.13, 45.83], [-7.84, 3.54, 45.32], [-10.98, -4.84, 45.04], [-14.51, 0.11, 44.57], [-5.61, 4.14, 44.47], [-15.17, -5.98, 43.55], [-2.35, 2.76, 43.42], [-8.22, 1.49, 43.08], [-5.79, 2.1, 42.76], [-11.38, 0.84, 42.44], [-8.91, 3.29, 41.42], [-12.34, -5.34, 41.1], [-9.91, -4.73, 40.77], [-0.84, 1.36, 40.42], [-2.97, 2.74, 40.29], [-14.68, -0.03, 39.39], [-5.77, 4.06, 39.31], [-7.21, 1.69, 38.85], [-12.47, 0.61, 38.49], [-9.41, 3.09, 38.05], [-2.69, 2.91, 37.79], [-13.52, -5.65, 37.36], [-4.89, 4.3, 37.02], [-6.34, 1.93, 36.55], [-11.3, -5.01, 36.47], [-9.14, 3.26, 35.55], [-10.2, 0.96, 35.42], [-16.08, -0.31, 35.08], [-13.65, 0.29, 34.75], [-3.21, 2.72, 34.43], [-14.62, -5.88, 33.42], [-6.31, 3.91, 33.1], [-3.88, 4.52, 32.77], [-9.76, 3.24, 32.41], [-10.82, 0.93, 32.28], [-6.55, 1.84, 31.42], [-11.47, -5.17, 31.26], [-15.13, -0.35, 30.64], [-4.32, 2.39, 30.46], [-15.3, -6.13, 29.71], [-10.6, 1.03, 29.77], [-7.51, 3.52, 29.5], [-10.74, -4.92, 28.97], [-14.22, 0.1, 28.36], [-5.58, 4.02, 28.03], [-14.77, -6.05, 27.31], [-1.94, 2.72, 26.62], [-8.29, 1.33, 27.56], [-6.13, 2.08, 26.45], [-10.04, 2.75, 26.38], [-2.25, -0.83, 50.35], [-5.51, 0.23, 49.08], [-3.12, 0.92, 48.78], [-9.07, -0.38, 48.61], [-10.07, -2.67, 48.29], [-5.75, -1.85, 47.4], [-12.93, -1.44, 47.31], [-14.34, -3.83, 46.84], [-3.58, -1.24, 46.42], [-1.55, 4.92, 46.07], [-9.83, -2.56, 45.83], [-6.77, -0.14, 45.32], [-12.04, -1.16, 45.04], [-13.44, -3.58, 44.57], [-4.54, 0.46, 44.47], [-16.23, -2.3, 43.55], [-3.41, 6.44, 43.42], [-7.16, -2.19, 43.08], [-4.73, -1.58, 42.76], [-10.31, -2.84, 42.44], [-7.84, -0.39, 41.42], [-13.41, -1.65, 41.1], [-10.98, -1.04, 40.77], [-1.91, 5.04, 40.42], [-4.04, 6.42, 40.29], [-13.62, -3.71, 39.39], [-4.7, 0.38, 39.31], [-6.15, -1.99, 38.85], [-11.4, -3.08, 38.49], [-8.34, -0.59, 38.05], [-1.62, -0.78, 37.79], [-14.58, -1.96, 37.36], [-3.83, 0.62, 37.02], [-5.27, -1.75, 36.55], [-12.37, -1.33, 36.47], [-8.07, -0.42, 35.55], [-9.13, -2.73, 35.42], [-15.01, -4.0, 35.08], [-12.58, -3.39, 34.75], [-2.14, -0.97, 34.43], [-15.69, -2.2, 33.42], [-5.24, 0.22, 33.1], [-2.81, 0.84, 32.77], [-8.69, -0.45, 32.41], [-9.76, -2.75, 32.28], [-5.47, -1.86, 31.49], [-12.74, -1.48, 31.2], [-14.18, -3.93, 30.63], [-3.27, -1.23, 30.42], [-16.19, -2.54, 29.9], [-9.59, -2.56, 29.75], [-6.5, -0.14, 29.49], [-11.69, -1.23, 29.0], [-13.06, -3.63, 28.42], [-4.23, 0.38, 28.75], [-15.8, -2.35, 26.95], [-2.94, 6.45, 26.91], [-7.33, -2.34, 27.59], [-4.93, -1.73, 26.87], [-8.61, -0.71, 26.21]], "relaxed_positions_A": [[-4.31, 4.54, 7.25], [-2.2, 6.6, 8.06], [-4.22, -0.68, 8.01], [-6.43, 0.67, 9.01], [-2.12, 0.79, 9.07], [-4.31, 2.61, 9.84], [-8.51, 2.54, 9.91], [-2.1, 4.83, 10.71], [-6.44, 4.84, 10.69], [-6.39, -0.26, 11.65], [-2.15, -0.25, 11.66], [-4.28, 1.54, 12.56], [-8.54, 1.52, 12.57], [-2.14, 3.24, 13.52], [-6.41, 3.24, 13.52], [-6.41, -1.86, 14.39], [-4.27, 5.51, 14.39], [-4.27, 0.41, 15.25], [-8.54, 0.41, 15.25], [-2.14, 2.13, 16.21], [-6.41, 2.13, 16.21], [-8.54, 3.86, 17.17], [-4.27, 3.86, 17.17], [-4.27, -1.24, 18.04], [-2.14, 6.13, 18.04], [-2.14, 1.03, 18.9], [-6.41, 1.03, 18.9], [-8.54, 2.75, 19.87], [-4.29, 2.76, 19.86], [-6.43, 4.46, 20.84], [-2.11, 4.5, 20.78], [-2.14, -0.63, 21.61], [-6.43, -0.57, 21.72], [-8.56, 1.67, 22.52], [-4.22, 1.66, 22.53], [-6.38, 3.31, 23.51], [-2.14, 3.53, 23.46], [-4.32, 4.96, 24.18], [-6.49, -2.25, 24.34], [-3.08, 0.29, 25.05], [-10.72, -2.82, 7.25], [-8.6, -0.76, 8.06], [-12.77, -0.68, 8.01], [-14.98, 0.67, 9.01], [-10.66, 0.79, 9.07], [-10.71, -4.76, 9.84], [-14.92, -4.83, 9.91], [-8.51, -2.54, 10.71], [-12.85, -2.52, 10.69], [-14.94, -0.26, 11.65], [-10.69, -0.25, 11.66], [-12.82, 1.54, 12.56], [-14.94, -5.84, 12.57], [-8.54, -4.13, 13.52], [-12.82, -4.13, 13.52], [-14.95, -1.86, 14.39], [-10.68, -1.86, 14.39], [-12.82, 0.41, 15.25], [-14.95, -6.95, 15.25], [-10.68, 2.13, 16.21], [-12.82, -5.23, 16.21], [-14.95, -3.51, 17.17], [-10.68, -3.51, 17.17], [-12.82, -1.24, 18.04], [-8.54, -1.24, 18.04], [-10.68, 1.03, 18.9], [-14.95, 1.03, 18.9], [-14.97, -4.64, 19.86], [-10.67, -4.65, 19.85], [-12.83, -2.91, 20.85], [-8.57, -2.91, 20.82], [-10.62, -0.67, 21.8], [-15.01, -0.58, 21.71], [-15.04, -5.69, 22.58], [-12.86, 1.54, 22.58], [-12.83, -4.03, 23.41], [-8.61, -4.06, 23.47], [-10.78, -2.59, 24.41], [-14.88, -2.14, 24.49], [-12.3, -0.16, 25.49], [-3.29, 2.99, 50.36], [-6.55, 4.04, 49.08], [-4.16, 4.73, 48.79], [-10.11, 3.43, 48.62], [-11.11, 1.15, 48.3], [-6.79, 1.97, 47.4], [-11.84, -4.99, 47.32], [-15.38, -0.02, 46.84], [-4.62, 2.58, 46.42], [-0.45, 1.37, 46.07], [-10.87, 1.26, 45.83], [-7.81, 3.67, 45.33], [-10.95, -4.71, 45.04], [-14.48, 0.24, 44.58], [-5.58, 4.28, 44.48], [-15.14, -5.85, 43.56], [-2.32, 2.89, 43.43], [-8.2, 1.62, 43.09], [-5.77, 2.23, 42.76], [-11.35, 0.97, 42.44], [-8.88, 3.42, 41.42], [-12.31, -5.2, 41.11], [-9.88, -4.59, 40.78], [-0.81, 1.49, 40.42], [-2.94, 2.87, 40.29], [-14.66, 0.11, 39.39], [-5.74, 4.19, 39.32], [-7.18, 1.82, 38.85], [-12.44, 0.74, 38.49], [-9.38, 3.23, 38.06], [-2.66, 3.04, 37.79], [-13.49, -5.52, 37.36], [-4.86, 4.43, 37.02], [-6.31, 2.06, 36.55], [-11.27, -4.88, 36.47], [-9.11, 3.4, 35.55], [-10.17, 1.09, 35.42], [-16.05, -0.18, 35.08], [-13.62, 0.42, 34.76], [-3.18, 2.85, 34.44], [-14.6, -5.75, 33.42], [-6.28, 4.04, 33.1], [-3.85, 4.65, 32.77], [-9.73, 3.37, 32.42], [-10.8, 1.06, 32.29], [-6.52, 1.93, 31.35], [-11.38, -5.07, 31.27], [-15.01, -0.3, 30.61], [-4.28, 2.57, 30.6], [-15.24, -6.05, 29.64], [-10.48, 1.13, 29.8], [-7.49, 3.68, 29.45], [-10.61, -4.82, 29.0], [-14.14, 0.2, 28.33], [-5.51, 4.08, 28.04], [-14.63, -5.99, 27.27], [-1.82, 2.79, 26.58], [-8.4, 1.45, 27.53], [-6.26, 2.27, 26.36], [-10.36, 2.61, 26.36], [-2.22, -0.7, 50.36], [-5.49, 0.36, 49.08], [-3.09, 1.05, 48.79], [-9.04, -0.25, 48.62], [-10.04, -2.53, 48.3], [-5.72, -1.71, 47.4], [-12.9, -1.3, 47.32], [-14.31, -3.7, 46.84], [-3.55, -1.1, 46.42], [-1.52, 5.05, 46.07], [-9.8, -2.42, 45.83], [-6.75, -0.01, 45.33], [-12.01, -1.02, 45.04], [-13.41, -3.45, 44.58], [-4.51, 0.59, 44.48], [-16.21, -2.16, 43.56], [-3.38, 6.58, 43.43], [-7.13, -2.06, 43.09], [-4.7, -1.45, 42.76], [-10.28, -2.71, 42.44], [-7.81, -0.26, 41.42], [-13.38, -1.52, 41.11], [-10.95, -0.91, 40.78], [-1.88, 5.17, 40.42], [-4.01, 6.55, 40.29], [-13.59, -3.58, 39.39], [-4.68, 0.51, 39.32], [-6.12, -1.86, 38.85], [-11.38, -2.95, 38.49], [-8.31, -0.46, 38.06], [-1.59, -0.64, 37.79], [-14.56, -1.83, 37.36], [-3.8, 0.75, 37.02], [-5.24, -1.62, 36.55], [-12.34, -1.2, 36.47], [-8.04, -0.29, 35.55], [-9.1, -2.59, 35.42], [-14.98, -3.87, 35.08], [-12.55, -3.26, 34.76], [-2.11, -0.84, 34.44], [-15.66, -2.07, 33.42], [-5.21, 0.36, 33.1], [-2.78, 0.97, 32.77], [-8.66, -0.31, 32.42], [-9.73, -2.62, 32.29], [-5.42, -1.76, 31.47], [-12.64, -1.39, 31.17], [-14.12, -3.89, 30.6], [-3.2, -1.13, 30.44], [-16.11, -2.47, 29.9], [-9.42, -2.46, 29.75], [-6.41, 0.03, 29.44], [-11.49, -1.15, 29.01], [-12.95, -3.54, 28.43], [-4.12, 0.51, 28.77], [-15.67, -2.3, 26.92], [-2.79, 6.51, 26.86], [-7.19, -2.26, 26.68], [-4.49, -1.38, 26.97], [-8.97, -0.53, 26.19]], "largest_force_eV_per_A": 0.07}, "notes_on_the_results": {"warnings": ["The interface has rearranged, moving an atom of K in KLaS₂ by 1.3 Å and an atom of S in Sb₂S₃ by 2.2 Å. The work includes that, and another search could end elsewhere."]}, "run_times": ["structure search with the learned potential PET-MAD and D3 (200 atoms): 430 s on 16 vCPUs (AMD EPYC).", "r²SCAN+rVV10 potentials and edges of a bulk crystal in our DFT code, 2 runs (4 to 20 atoms): 6 to 7 s each on 16 vCPUs (AMD EPYC).", "HSE06 band edges of a bulk crystal in our DFT code, 2 runs (4 to 20 atoms): 8 to 18 s each on 16 vCPUs (AMD EPYC).", "r²SCAN+rVV10 relaxation of a slab in our DFT code, 3 runs (80 to 200 atoms): 133 to 1,602 s each on 16 vCPUs (AMD EPYC, Intel Xeon).", "r²SCAN+rVV10 single point of a slab in our DFT code, 3 runs (80 to 200 atoms): 63 to 458 s each on 16 vCPUs (AMD EPYC, Intel Xeon)."]}